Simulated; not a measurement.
{"material": "I4/mmm SrO₂(001) on I-42m Zr₃GeO₈(001)", "family": "junctions of semiconductors and insulators", "design": {"substrate": "Zr3GeO8", "film": "SrO2", "fit": 1}, "method": "One abrupt interface between two stoichiometric slabs in vacuum, at 0 K, with the film strained to the substrate. Indices are on the axes of each space group's standard setting. Each crystal was relaxed beforehand in r²SCAN+rVV10 in VASP. The learned potential PET-MAD ranked its faces and endings, and with D3 chose the arrangement, and but for magnetic metals and some other magnets set the film's thinning and inner displacements and each slab's far face, which DFT holds as they are. r²SCAN+rVV10 in our DFT code (PAW, 480 eV, dipole correction) relaxed up to 6 Å on each side of the interface, and the same atoms of each slab alone, for up to three pairs of endings. The values are those of the pair with the highest work of separation less the cost of its two cuts, which is the potential's less what the bare slabs gain in DFT. Band edges are those of the unstrained bulk crystals in HSE06, plus any spin–orbit shift from r²SCAN in VASP, lined up by the atoms' potentials in each slab's middle, and followed to the interface along any field there.", "check_against_measurements": {"summary": "The valence offsets were compared with published measurements on 103 pairs, whatever face was measured, and the conduction offsets on 40, many of them derived from measured gaps. They were 0.91 and 0.93 eV off (root mean square). Half of the valence offsets were within 0.38 eV, but 19 missed by over 1 eV, and the worst by 3.9 eV. Sorted afterwards, those with a face that is said to be made neutral by a partly filled plane, or with a warning of a field, did no better than predicting no change, and those with a gap of over 6 eV were about 1.2 eV off. The work and the dipole are unchecked. About a fifth of the library was added after this comparison: most of its magnets, ordered alloys and semimetals, every crystal of over 24 atoms, and those with Pr, Nd or a noble gas.", "properties": {"valence offset": {"bar": "missed, with a mean error in a change of 0.92 eV, against a bar of 0.35 and 1.76 for predicting no change", "least_change_taken_as_resolved": "0.95 eV"}, "conduction offset": {"bar": "missed, with a mean error in a change of 0.70 eV, against a bar of 0.35 and 1.42 for predicting no change", "least_change_taken_as_resolved": "0.95 eV"}}}, "known_limit": "Our DFT code often warns that a k-mesh, which is shifted off Γ, lacks the crystal's symmetry. For 107 bulk crystals with that warning, the HSE06 gaps were within 0.1 eV of VASP's. Its effect on the slabs is untested.", "warnings": ["Nothing tests how far the two crystals would react in time, or whether this interface could be grown. Other faces, endings or oxygen contents can give very different values."], "substrate": {"formula": "Zr3GeO8", "space_group": "I-42m", "lattice_lengths_A": [5.009, 5.009, 10.454], "face": "(001)", "cells_in_the_ending": 1, "outer_planes_before_relaxing": "O₂, ZrGe at 0.9 Å, O₂ at 1.9 Å, O₂ at 2.6 Å", "on_the_relaxed_bare_face": "each element's outermost atom lies at a depth of 0.0 Å for O, 0.7 Å for Ge and 0.9 Å for Zr", "hse06_gap_eV": 5.72, "r2scan_rvv10_gap_without_spin_orbit_coupling_eV": 4.58, "spin_orbit_coupling_included": true, "bare_ionisation_energy_eV": 8.66, "bare_electron_affinity_eV": 2.94}, "film": {"formula": "SrO2", "space_group": "I4/mmm", "lattice_lengths_A": [3.532, 3.532, 6.64], "face": "(001)", "cells_in_the_ending": 1, "outer_planes_before_relaxing": "O, Sr at 0.7 Å, O at 1.5 Å", "on_the_relaxed_bare_face": "each element's outermost atom lies at a depth of 0.0 Å for O and 0.8 Å for Sr", "note": "The lattice lengths are the unstrained crystal's, and the bare levels the strained film's.", "hse06_gap_eV": 4.7, "r2scan_rvv10_gap_without_spin_orbit_coupling_eV": 3.46, "spin_orbit_coupling_included": true, "bare_ionisation_energy_eV": 5.99, "bare_electron_affinity_eV": 1.29}, "fit": "2 cells of SrO₂(001) on 1 of Zr₃GeO₈(001), with [1-10] along [100], in 25.1 Å² and 84 atoms; the film is strained by +0.3% and +0.3% in the plane and +0.1% along its normal", "values": {"valence_offset_eV": 1.72, "conduction_offset_eV": 0.7, "work_of_separation_J_per_m2": 1.06, "shortest_distance_across_A": 2.48, "interface_dipole_eV": -0.95, "alignment": "staggered (type II), with the lower conduction edge in Zr₃GeO₈ and the higher valence edge in SrO₂"}, "standard_errors": {"work_of_separation_J_per_m2": 0.01, "valence_offset_eV": 0.12, "conduction_offset_eV": 0.12, "interface_dipole_eV": 0.04, "shortest_distance_across_A": 0.01}, "definitions": {"valence_offset_eV": "The film's valence edge less the substrate's.", "conduction_offset_eV": "The film's conduction edge less the substrate's.", "work_of_separation_J_per_m2": "The energy to part the interface into two relaxed slabs, with the film still strained.", "shortest_distance_across_A": "The shortest distance between an atom of the substrate and one of the film.", "interface_dipole_eV": "How far joining raises the film's levels against the substrate's, from where a common vacuum level puts them.", "standard_errors": "Rough allowances for tied endings, a field in a slab, charge in r²SCAN's bands or a semimetal's gap on the k-mesh. They aren't statistical, and leave out the method's own error."}, "search": ["the learned potential PET-MAD, with D3's dispersion, relaxed 32 placings of 2 pairs of endings, and has a work of separation of 1.04 J/m² for this one", "Zr₃GeO₈ ends, before relaxing and in one cell of its face, in O₂, ZrGe at 0.9 Å, O₂ at 1.9 Å, O₂ at 2.6 Å", "SrO₂ ends, before relaxing and in one cell of its face, in O, Sr at 0.7 Å, O at 1.5 Å"], "other_endings": ["in the same DFT with Zr₃GeO₈ ending in O₂, Zr₂ at 1.0 Å, O₂ at 1.9 Å, O₂ at 2.6 Å, which ranks 0.02 J/m² behind: valence offset +1.96 eV, conduction offset +0.95 eV, dipole −0.86 eV and work of separation 1.04 J/m², with a bare ionisation energy of 8.82 eV for Zr₃GeO₈ and Sr–O nearest across (its joined cell's furthest atom, of O, moved 0.25 Å)", "another pair of endings ties with the first, in this ranking or in the potential's alone, so its values could have come first"], "bonding": "shortest distance across 2.48 Å (Sr–O, the film's atom first); contacts within 1.17 times their covalent radii and 0.7 Å of both atoms' shortest: Sr–O 8.0 per nm² at 2.48 Å", "structure": {"cell_A": [[5.009, 0.0, 0.0], [0.0, 5.009, 0.0], [0.0, 0.0, 53.76]], "symbols": "O O Zr Zr O O O O Zr Ge O O O O Zr Zr O O O O Zr Ge O O O O Zr Zr O O O O Zr Ge O O O O Zr Zr O O O O Zr Ge O O O Sr O O Sr O O Sr O O Sr O O Sr O O Sr O O Sr O O Sr O O Sr O O Sr O O Sr O O Sr O", "substrate_atoms": 48, "positions_from_the_learned_potential_A": [[1.16, 1.18, 6.86], [3.84, 3.85, 6.86], [5.0, 2.51, 7.82], [2.5, 0.01, 7.82], [3.5, 1.51, 8.71], [1.5, 3.51, 8.71], [1.07, 1.08, 9.53], [3.94, 3.93, 9.53], [2.5, 2.51, 10.42], [5.01, 0.0, 10.44], [1.08, 3.93, 11.36], [3.93, 1.08, 11.36], [3.49, 3.49, 12.1], [1.52, 1.52, 12.1], [2.5, 0.0, 13.05], [0.0, 2.5, 13.05], [0.99, 4.02, 14.0], [4.02, 0.99, 14.0], [3.57, 3.57, 14.73], [1.44, 1.44, 14.73], [0.0, 0.0, 15.66], [2.5, 2.5, 15.66], [3.57, 1.44, 16.6], [1.44, 3.57, 16.6], [0.99, 0.99, 17.33], [4.02, 4.02, 17.33], [0.0, 2.5, 18.28], [2.5, 0.0, 18.28], [3.49, 1.52, 19.23], [1.52, 3.49, 19.23], [1.07, 1.07, 19.95], [3.94, 3.94, 19.95], [2.5, 2.5, 20.89], [0.0, 0.0, 20.89], [1.07, 3.94, 21.83], [3.94, 1.07, 21.82], [3.49, 3.47, 22.6], [1.53, 1.52, 22.59], [2.52, 0.01, 23.5], [5.0, 2.49, 23.51], [1.06, 3.95, 24.43], [4.13, 0.88, 24.41], [3.71, 3.47, 25.35], [1.54, 1.3, 25.34], [0.1, 4.9, 26.08], [2.61, 2.39, 26.27], [3.77, 1.24, 26.99], [1.45, 3.55, 26.99], [1.34, 3.63, 46.9], [1.34, 1.13, 46.11], [1.34, 3.64, 45.39], [1.34, 1.14, 43.56], [1.34, 3.64, 42.81], [1.35, 1.14, 42.07], [1.35, 3.64, 40.24], [1.35, 1.14, 39.49], [1.35, 3.64, 38.74], [1.35, 1.14, 36.92], [1.35, 3.64, 36.17], [1.35, 1.14, 35.42], [1.35, 3.64, 33.59], [1.34, 1.14, 32.81], [1.35, 3.64, 32.11], [1.32, 1.09, 30.24], [1.36, 3.62, 29.5], [1.32, 1.12, 28.74], [3.85, 1.13, 46.9], [3.85, 3.64, 46.11], [3.85, 1.13, 45.39], [3.84, 3.65, 43.56], [3.85, 1.14, 42.81], [3.85, 3.64, 42.07], [3.85, 1.14, 40.24], [3.85, 3.64, 39.49], [3.85, 1.14, 38.74], [3.85, 3.64, 36.92], [3.85, 1.14, 36.17], [3.85, 3.64, 35.42], [3.85, 1.14, 33.59], [3.85, 3.65, 32.81], [3.84, 1.15, 32.11], [3.89, 3.66, 30.25], [3.83, 1.15, 29.51], [3.87, 3.68, 28.75]], "relaxed_positions_A": [[1.16, 1.18, 6.86], [3.84, 3.85, 6.86], [5.0, 2.51, 7.82], [2.5, 0.01, 7.82], [3.5, 1.51, 8.71], [1.5, 3.51, 8.71], [1.07, 1.08, 9.53], [3.94, 3.93, 9.53], [2.5, 2.51, 10.42], [5.01, 0.0, 10.44], [1.08, 3.93, 11.36], [3.93, 1.08, 11.36], [3.49, 3.49, 12.1], [1.52, 1.52, 12.1], [2.5, 0.0, 13.05], [0.0, 2.5, 13.05], [0.99, 4.02, 14.0], [4.02, 0.99, 14.0], [3.57, 3.57, 14.73], [1.44, 1.44, 14.73], [0.0, 0.0, 15.66], [2.5, 2.5, 15.66], [3.57, 1.44, 16.6], [1.44, 3.57, 16.6], [0.99, 0.99, 17.33], [4.02, 4.02, 17.33], [0.0, 2.5, 18.28], [2.5, 0.0, 18.28], [3.49, 1.52, 19.23], [1.52, 3.49, 19.23], [1.07, 1.07, 19.95], [3.94, 3.94, 19.95], [2.5, 2.5, 20.89], [0.0, 0.0, 20.89], [1.07, 3.94, 21.81], [3.94, 1.07, 21.81], [3.49, 3.48, 22.59], [1.53, 1.52, 22.59], [2.52, 0.01, 23.51], [5.0, 2.49, 23.51], [1.04, 3.96, 24.41], [4.13, 0.88, 24.39], [3.7, 3.48, 25.33], [1.53, 1.31, 25.32], [0.09, 4.92, 26.09], [2.6, 2.41, 26.26], [3.76, 1.25, 26.96], [1.44, 3.56, 26.96], [1.34, 3.64, 46.77], [1.34, 1.14, 45.98], [1.34, 3.64, 45.26], [1.33, 1.15, 43.43], [1.34, 3.65, 42.68], [1.34, 1.14, 41.94], [1.34, 3.65, 40.11], [1.34, 1.14, 39.36], [1.34, 3.65, 38.61], [1.34, 1.14, 36.79], [1.34, 3.65, 36.04], [1.34, 1.14, 35.29], [1.34, 3.65, 33.46], [1.34, 1.14, 32.71], [1.35, 3.64, 31.98], [1.31, 1.1, 30.1], [1.36, 3.63, 29.43], [1.3, 1.11, 28.6], [3.84, 1.13, 46.77], [3.84, 3.64, 45.98], [3.84, 1.14, 45.26], [3.84, 3.65, 43.43], [3.84, 1.14, 42.68], [3.85, 3.65, 41.94], [3.85, 1.14, 40.11], [3.85, 3.65, 39.36], [3.85, 1.14, 38.61], [3.85, 3.65, 36.79], [3.85, 1.14, 36.04], [3.85, 3.65, 35.29], [3.85, 1.14, 33.46], [3.85, 3.65, 32.71], [3.84, 1.16, 31.98], [3.89, 3.67, 30.1], [3.83, 1.16, 29.44], [3.88, 3.7, 28.6]], "largest_force_eV_per_A": 0.049}, "run_times": ["structure search with the learned potential PET-MAD and D3 (84 atoms): 171 s on 16 vCPUs (AMD EPYC).", "r²SCAN+rVV10 potentials and edges of a bulk crystal in our DFT code, 2 runs (3 to 12 atoms): 7 to 9 s each on 16 vCPUs (Intel Xeon).", "HSE06 band edges of a bulk crystal in our DFT code, 2 runs (3 to 12 atoms): 8 to 13 s each on 16 vCPUs (AMD EPYC, Intel Xeon).", "r²SCAN+rVV10 relaxation of a slab in our DFT code, 5 runs (36 to 84 atoms): 42 to 382 s each on 16 vCPUs (Intel Xeon).", "r²SCAN+rVV10 single point of a slab in our DFT code, 5 runs (36 to 84 atoms): 18 to 118 s each on 16 vCPUs (Intel Xeon)."]}